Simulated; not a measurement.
{"formula": "RhTeAt", "space_group": "C2/m", "property": "effective masses", "method": {"name": "r²SCAN+rVV10 without spin–orbit coupling or phonons, as the bare bands' conductivity masses, averaged over each edge's carriers at 300 K", "program": "The DFT code and BoltzTraP2 26.3.1", "known_error": "We have no test on the edges of a gap that may lie between d levels, whose masses depend strongly on the functional."}, "notes": ["The layers lie in the bc plane.", "A carrier's mass is the harmonic mean over directions.", "The distance to the next band is the least at one k-point, among the states within 0.1 eV of the edge.", "Coordinates of k are in the reciprocal axes of the conventional cell.", "The remaining notes are on the crystal's structure and ground state.", "Nearly all the compounds of At from which the hull is built are copies of like elements' compounds, so a missing competing phase is likelier than usual.", "Spin–orbit coupling, left out unless a result names it, is strong in At. In our r²SCAN tests it raised four astatides' formation energies by 0.2 eV per At atom, lowered KAtF₄'s by as much, and narrowed the astatides' gaps by up to 0.9 eV.", "With spin–orbit coupling a gap in r²SCAN+rVV10 is usually too narrow, so it needn't be nearer the real one than the gap without."], "caution": "Some of these results are doubtful; see the notes after them.", "values": {"electron_mass_mₑ": 0.26, "electron_masses_by_direction_mₑ": {"at 8° from c": 0.16, "along b": 0.31, "at 8° from the normal to the bc plane": 0.46}, "electron_mass_within_layers_mₑ": 0.21, "electron_density_of_states_mass_mₑ": 0.51, "effective_density_of_conduction_states_at_300_K_per_cm3": 9.1e+18, "conduction_bottom_at": "zone-boundary point k = (0, 0, 0.5)", "distance_to_the_next_conduction_band_eV": 0.38, "hole_mass_mₑ": 0.97, "hole_masses_by_direction_mₑ": {"at 8° from the normal to the bc plane": 0.61, "along b": 1.1, "at 8° from c": 1.7}, "hole_mass_within_layers_mₑ": 1.4, "hole_density_of_states_mass_mₑ": 1.9, "effective_density_of_valence_states_at_300_K_per_cm3": 6.4e+19, "valence_top_at": "near k = (0, 0.07, 0)", "distance_to_the_next_valence_band_eV": 0.36}, "structure": {"cell": {"a": 14.383, "b": 3.924, "c": 7.051, "beta": 118.79}, "sites": [["Rh", "4i", 0.2495, 0, 0.2387], ["Te", "4i", 0.1473, 0, 0.8196], ["At", "4i", 0.3782, 0, 0.7012]], "relaxed_in": "r²SCAN+rVV10", "starting_structure": "a guess, made by putting other elements into another crystal's structure, with its cell estimated from like compounds, by learned potentials and a fit to DFT's volumes"}, "ground_state": {"method": "r²SCAN+rVV10", "program": "dft", "energy_above_hull_meV_per_atom": 6, "magnetic_order": "none"}, "notes_on_the_results": {"notes": ["Spin–orbit coupling, which is left out, takes much of HSE06's gap, so the real masses may be far from these, and even several times lighter.", "HSE06 puts the valence top at Γ, so the holes' masses may differ from these.", "With spin–orbit coupling HSE06 leaves little or no gap, so the real crystal may be a semimetal without these band edges.", "The remaining notes are on the crystal's structure and ground state.", "In r²SCAN+rVV10, a gap as narrow as this crystal's is often half the real one, or less.", "Spin–orbit coupling takes the ground state's density of states at the Fermi level from 0.00 to 0.15 per eV per atom."]}, "run_times": {"this_property": ["r²SCAN+rVV10 single point with band energies, 2 runs (6 atoms, 135 k-points): 27 s (bands at 1 k-point) and 38 s (bands at 85 k-points) on 4 vCPUs (Intel Xeon).", "r²SCAN+rVV10 single point with band energies, 4 runs (6 atoms, 135 k-points): from 11 s (bands at 263 k-points) to 24 s (bands at 320 k-points) on 16 vCPUs, summing to 59 s.", "BoltzTraP2, band interpolation and Boltzmann transport (6 atoms, 4 bands, 590 irreducible k-points): 7 s on 4 vCPUs (AMD EPYC).", "Together these used 21 vCPU-minutes."]}}